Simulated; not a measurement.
{"series": "Wet etching by H₃O⁺ (hydrolysis), with 3 further water molecules: Si–H, with H or F on the centre", "what_changes": "the number of F groups on the centre", "about": "These values are gathered from the members' own records, and the series may have further members that aren't given here. A pair of members is compared in the methods that have both. The methods disagree on it if two put it in opposite orders, each by more than any stated margin, and it's otherwise too close to tell if one is within that margin. Signs are counted likewise. A percentage is null where the mean size is within the margin. Agreement between methods doesn't show that they're right.", "quantities": [{"quantity": "the free-energy barrier at 25 °C, in kJ/mol, as the largest rise from the separate reactants, their complex or an intermediate", "methods_and_checks": ["Each cluster is a free molecule, whose name gives the bond that breaks after a dash, or as atoms 1 and 2 of its SMILES, and one step's rate isn't a film's etch rate. The functionals' values are def2-TZVPD single points by PySCF 2.15.1, in SMD water unless another continuum is named, on B3LYP-D4's structures, which a learned potential proposed, and with B3LYP-D4's vibrations. Any CCSD(T) is Psi4 1.11's DLPNO, with MP2's correction to the basis limit and ωB97M-V's solvation. The separate reactants are the cluster alone, and the etchant with its waters, each at 1 mol/L but for water, which is pure. Every method's barrier is along the path whose top is the lowest found by ωB97M-V, though it may start from a minimum beside that path, and every method's highest free energy is on that same path, which needn't be the lowest by the other methods. These calculations missed their check against measurements. ωB97M-V's barriers are 13 kJ/mol (17%) off on average for molecules in water, and order 49 of 53 clearly different pairs rightly, but its differences are about as far off as the measured ones are large. Against films' etch rates it's 27 kJ/mol (30%) off for Si, Ge and their compounds, and 44 (54%) too low for metals' oxides. It orders only 24 of 35 clear pairs of films rightly, and wrongly makes nitride faster than silica in dilute HF, and Ge slower than Si in H₂O₂.", "H₃O⁺ has to stay beside the bond, and one of its own few waters attacks, so its barrier is probably higher than in a bath. ", "Water's own path also runs in such a bath, so a barrier above water's doesn't mean that this etchant slows the step."], "members": [{"member": "SiH₃–H", "note": "Direct.", "PBE0-D3(BJ)": 124.2, "r²SCAN-D4": 116.9, "LC-ωPBE-D3(BJ)": 131.9, "CCSD(T)": 137.9, "ωB97M-V in C-PCM": 128.6}, {"member": "SiF₃–H", "note": "Associative.", "PBE0-D3(BJ)": 106.1, "r²SCAN-D4": 88.3, "LC-ωPBE-D3(BJ)": 105.9, "CCSD(T)": 117.0, "ωB97M-V in C-PCM": 117.1}]}, {"quantity": "the path's highest free energy above the separate reactants at 25 °C, in kJ/mol", "methods_and_checks": ["Each cluster is a free molecule, whose name gives the bond that breaks after a dash, or as atoms 1 and 2 of its SMILES, and one step's rate isn't a film's etch rate. The functionals' values are def2-TZVPD single points by PySCF 2.15.1, in SMD water unless another continuum is named, on B3LYP-D4's structures, which a learned potential proposed, and with B3LYP-D4's vibrations. Any CCSD(T) is Psi4 1.11's DLPNO, with MP2's correction to the basis limit and ωB97M-V's solvation. The separate reactants are the cluster alone, and the etchant with its waters, each at 1 mol/L but for water, which is pure. Every method's barrier is along the path whose top is the lowest found by ωB97M-V, though it may start from a minimum beside that path, and every method's highest free energy is on that same path, which needn't be the lowest by the other methods. These calculations missed their check against measurements. ωB97M-V's barriers are 13 kJ/mol (17%) off on average for molecules in water, and order 49 of 53 clearly different pairs rightly, but its differences are about as far off as the measured ones are large. Against films' etch rates it's 27 kJ/mol (30%) off for Si, Ge and their compounds, and 44 (54%) too low for metals' oxides. It orders only 24 of 35 clear pairs of films rightly, and wrongly makes nitride faster than silica in dilute HF, and Ge slower than Si in H₂O₂.", "H₃O⁺ has to stay beside the bond, and one of its own few waters attacks, so its barrier is probably higher than in a bath. ", "Water's own path also runs in such a bath, so a barrier above water's doesn't mean that this etchant slows the step."], "members": [{"member": "SiH₃–H", "PBE0-D3(BJ)": 124.2, "r²SCAN-D4": 116.9, "LC-ωPBE-D3(BJ)": 131.9, "CCSD(T)": 137.9, "ωB97M-V in C-PCM": 128.6}, {"member": "SiF₃–H", "PBE0-D3(BJ)": 106.1, "r²SCAN-D4": 88.3, "LC-ωPBE-D3(BJ)": 105.9, "CCSD(T)": 117.0, "ωB97M-V in C-PCM": 117.1}]}]}